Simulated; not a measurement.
{"formula": "AcZnAl3", "space_group": "I4mm", "property": "Bader charges", "method": {"name": "r²SCAN, with Bader's analysis of the density", "program": "our DFT code", "known_error": "In our tests on over 100 crystals, our DFT code's and VASP's mean charges of an element differed by 0.01 e in the median, and by about 0.3 e at most, in perchlorates, where our DFT code's match a calculation with all the electrons."}, "notes": ["Sites are numbered by element in the order of the structure's list, and are given only where an element's atoms differ by 0.05 e or more.", "A Bader charge is not an oxidation state: in a salt it's usually smaller, and in an alloy it also counts how the atoms share the space.", "Our own script averages the atoms' charges, and gives any maximum of the density on a bond between two like atoms of a non-metal or metalloid to those atoms.", "Electrons between the atoms, as in an electride, count as an atom's unless the density has a maximum there.", "The values leave out spin–orbit coupling."], "structure": {"cell": {"a": 4.425, "c": 11.014}, "sites": [["Ac", "2a", 0, 0, 0], ["Zn", "2a", 0, 0, 0.3819], ["Al", "2a", 0, 0, 0.6146], ["Al", "4b", 0, 0.5, 0.2538]], "relaxed_in": "r²SCAN", "starting_structure": "a guess, made by putting other elements into another crystal's structure, and relaxing or resizing it with learned potentials"}, "values": {"mean_charges_e": {"Ac": 1.52, "Zn": -1.42, "Al": -0.03}, "charges_of_unlike_sites_e": {"Al1": -0.35, "Al2": 0.13}, "mean_basin_volumes_Å3": {"Ac": 26.2, "Zn": 24.1, "Al": 19.2}}, "ground_state": {"method": "r²SCAN", "program": "our DFT code", "energy_above_hull_meV_per_atom": 0, "magnetic_order": "none"}, "run_times": {"this_property": ["Our DFT code, r²SCAN single point with Bader charges (5 atoms, 864 k-points): 33 s on 4 vCPUs (Intel Xeon)."]}}